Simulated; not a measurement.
{"property": "energy of a planar fault", "host": "ZnS", "host_structure": "zinc-blende", "fault": "antiphase boundary on (1 1 0)", "condition": "2×10²⁰ free holes per cm³", "series": ["The antiphase boundary on (1 1 0) in zinc-blende ZnS, by free carriers"], "definition": "The energy is the excess over the perfect crystal, for each unit of the fault's area. The two elements change places across the boundary, so that as built like atoms bond, as many of each. As it relaxed, its two sides moved 0.8 Å sideways from the ideal structure's. The carriers have a uniform background of opposite charge in place of dopants, in the neutral crystal's lattice. The smearing weakens their binding, and a deep level can draw only on the carriers of this short cell.", "method": "r²SCAN, with plane waves and PAW, in a periodic cell of 64 atoms with no vacuum, and two boundaries in its 61 Å. Its structure was searched for in the unstrained neutral crystal. The learned potential PET-MAD relaxed 4 shaken starts. None of those settled as this fault. r²SCAN relaxed the ideal structure and a shake of the best, with the atoms and the cell's third vector free. No atom was added or removed. The best was then shaken and relaxed again with the free carriers, so a quite different form that this favours would be missed. The plane waves faded out smoothly about a cutoff of 360 eV, with Gaussian smearing of 0.1 eV, and energies are taken to zero width. It was relaxed on 13×10×1 k-points, and its energy is on 27×19×2. The DFT code's search for lower electronic states ran on each final structure, and included magnetic ones. HSE06, PBEsol and LDA repeated it as single points on r²SCAN's structures, at 300, 300 and 300 eV. The structures were scaled by 0.994 for PBEsol and 0.983 for LDA, which brings the pure host to that functional's own volume. HSE06 took the coarser mesh, and its energies add r²SCAN's change from that to the finer one. There is no spin–orbit coupling, and no vibration or temperature. Neighbours are listed out to 2.85 Å, or to 1.22 times the nearest one's distance if that is more.", "known_errors": "Boundaries of this sort haven't been checked against measurements. Cells half as long again moved 14 faults' energies by 1.2 mJ/m² (0.5%) on average, and at most by 9 (2.5%). A search with about three times the starts changed none of 19 boundaries drawn at random. The effect of strain or of carriers hasn't been checked against measurements.", "doubts": ["Some of these results are doubtful; see the notes after them."], "fault_energy_mJ_per_m2": {"r2SCAN": 2439, "HSE06": 2436, "PBEsol": 2231, "LDA": 2304}, "agreement": "The methods agree on the sign. They span 208, or 9% of their mean size.", "at_the_fault_r2SCAN": {"energy_for_each_cell_of_the_plane_meV": 3127.7, "area_of_that_cell_ang2": 20.55, "on_the_coarser_mesh_mJ_per_m2": 2439, "expansion_along_the_normal_ang": 0.125, "nearest_inequivalent_atoms": [{"element": "Zn", "height_ang": -4.88, "neighbours_ang": "1 S at 2.316, 1 S at 2.323, 2 S at 2.332", "bader_charge_e": 0.97}, {"element": "S", "height_ang": -4.78, "neighbours_ang": "2 Zn at 2.332, 1 Zn at 2.340, 1 Zn at 2.357", "bader_charge_e": -0.96}, {"element": "S", "height_ang": -2.99, "neighbours_ang": "2 Zn at 2.314, 1 Zn at 2.323, 1 Zn at 2.340", "bader_charge_e": -0.96}, {"element": "Zn", "height_ang": -2.9, "neighbours_ang": "2 S at 2.314, 1 S at 2.340, 1 S at 2.449", "bader_charge_e": 0.97}, {"element": "S", "height_ang": -0.98, "neighbours_ang": "1 S at 2.119, 3 Zn at 2.450", "bader_charge_e": -0.52}, {"element": "Zn", "height_ang": -0.88, "neighbours_ang": "1 Zn at 2.329, 1 S at 2.340, 2 S at 2.451", "bader_charge_e": 0.55}]}, "perfect_crystal_r2SCAN": {"space_group": "F-43m (216)", "unstrained_cell_to_which_the_indices_refer": {"a_ang": 5.39, "b_ang": 5.39, "c_ang": 5.39, "alpha": 90.0, "beta": 90.0, "gamma": 90.0}, "bulk_modulus_at_fixed_shape_and_sites_GPa": 79, "unstrained_gap_eV": 2.71, "atoms": [{"element": "Zn", "neighbours_ang": "4 S at 2.334", "bader_charge_e": 0.97}, {"element": "S", "neighbours_ang": "4 Zn at 2.334", "bader_charge_e": -0.96}]}, "structure_r2SCAN": {"space_group": "Pnnm (58)", "cell_ang": [[3.812, 0.0, 0.0], [0.0, 5.39, 0.0], [0.0, 0.0, 61.234]], "atoms_ang": ["Zn 1.905 3.102 0.833", "S -0.001 4.448 0.828", "Zn -0.001 0.407 2.728", "S 1.905 1.754 2.742", "Zn 1.905 3.102 4.645", "S -0.001 4.448 4.637", "Zn -0.001 0.410 6.527", "S 1.905 1.757 6.563", "Zn 1.905 3.104 8.468", "S -0.001 4.449 8.435", "Zn -0.001 0.420 10.308", "S 1.905 1.760 10.404", "Zn 1.905 3.150 12.288", "S -0.001 4.458 12.197", "Zn -0.001 0.087 14.303", "S 1.905 1.626 14.204", "S 1.905 2.422 16.168", "Zn -0.001 3.960 16.070", "S -0.001 -0.411 18.176", "Zn 1.905 0.898 18.085", "S 1.905 2.287 19.968", "Zn -0.001 3.627 20.064", "S -0.001 -0.402 21.937", "Zn 1.905 0.943 21.905", "S 1.905 2.290 23.809", "Zn -0.001 3.637 23.846", "S -0.001 -0.401 25.736", "Zn 1.905 0.946 25.728", "S 1.905 2.293 27.631", "Zn -0.001 3.640 27.644", "S -0.001 -0.401 29.545", "Zn 1.905 0.946 29.539", "S 1.905 2.294 31.445", "Zn -0.001 3.641 31.450", "S -0.001 -0.402 33.359", "Zn 1.905 0.945 33.345", "S 1.905 2.294 35.254", "Zn -0.001 3.641 35.262", "S -0.001 -0.405 37.180", "Zn 1.905 0.942 37.144", "S 1.905 2.293 39.052", "Zn -0.001 3.638 39.085", "S -0.001 -0.408 41.021", "Zn 1.905 0.932 40.925", "S 1.905 2.284 42.814", "Zn -0.001 3.593 42.905", "S -0.001 -0.274 44.821", "Zn 1.905 1.265 44.920", "Zn 1.905 2.782 46.687", "S -0.001 4.321 46.785", "Zn -0.001 0.454 48.702", "S 1.905 1.763 48.793", "Zn 1.905 3.115 50.681", "S -0.001 4.456 50.585", "Zn -0.001 0.409 52.522", "S 1.905 1.754 52.554", "Zn 1.905 3.105 54.463", "S -0.001 4.452 54.426", "Zn -0.001 0.407 56.345", "S 1.905 1.753 56.353", "Zn 1.905 3.102 58.261", "S -0.001 4.449 58.248", "Zn -0.001 0.406 60.156", "S 1.905 1.753 60.162"]}, "notes_on_the_results": {"doubts": ["In HSE06 the DFT code warned of excitonic_instability. That is a numerical caution on a cell with little or no gap, and not a finding.", "This boundary is only metastable. "]}, "run_times": ["r²SCAN relaxation of the perfect crystal, in the DFT code (2 atoms): 7 s on 8 vCPUs (AMD EPYC).", "a search of a boundary's structures on the learned potential PET-MAD (64 atoms): 38 s on 16 vCPUs (AMD EPYC).", "r²SCAN relaxation of a fault, with single points of it and of the perfect crystal, in the DFT code (64 atoms): 971 s on 16 vCPUs (AMD EPYC 9755).", "r²SCAN relaxation of a fault under its strain or carriers, with single points of it and of the perfect crystal, in the DFT code, in which at least one calculation stopped for want of memory (64 atoms): 3,870 s on 16 vCPUs (Intel Xeon).", "HSE06 single points on r²SCAN's structures, in the DFT code (64 atoms): 2,927 s on 32 vCPUs (Intel Xeon).", "PBEsol search for the perfect crystal's volume, in the DFT code (2 atoms): 4 s on 8 vCPUs (AMD EPYC).", "PBEsol single points on r²SCAN's structures, in the DFT code (64 atoms): 478 s on 32 vCPUs (Intel Xeon).", "LDA search for the perfect crystal's volume, in the DFT code (2 atoms): 4 s on 8 vCPUs (AMD EPYC).", "LDA single points on r²SCAN's structures, in the DFT code (64 atoms): 326 s on 32 vCPUs (AMD EPYC)."]}